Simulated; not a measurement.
{"series": "Selective deposition: MoO₂Cl₂ [dichlorodioxomolybdenum] on a layer of PhCOOH [benzoic acid] on each surface", "what_changes": "the surface", "about": "These values are gathered from the members' own records, and the series may have further members that aren't given here. A pair of members is compared in the methods that have both. The methods disagree on it if two put it in opposite orders, each by more than any stated margin, and it's otherwise too close to tell if one is within that margin. Signs are counted likewise. A percentage is null where the mean size is within the margin. Agreement between methods doesn't show that they're right.", "quantities": [{"quantity": "the whole precursor's adsorption energy on the full layer, in eV", "methods_and_checks": ["Plane-wave PAW DFT on slabs in the DFT code. Learned potentials proposed the structures, r²SCAN+rVV10 converged them, and any other method is a single point on those. Energies have no zero-point terms. Each member has the fastest of its searched reactions, by transition-state theory at 250 °C and 10 Pa, so the sort can change along the series. A product can fall back until its by-product leaves, or until a further step uses it up, which is assumed to take a second. An H atom that splits off an arriving molecule on a metal is assumed not to return. The layer is one packing in a small periodic cell, on an ideal slab, and a missing molecule repeats in every cell. A real layer has a range of gaps, and boundaries and dirt, and can spread aside to make room. A co-reactant can also change it, as by hydrolysing a silane's remaining ligands. So these numbers don't say whether a real film grows. No barrier in a layer has been checked against a measurement. Forty cases on layers were searched again, from another seed and with twice the effort. In r²SCAN+rVV10, 76 bound states moved by 0.06 eV on average (5% of the binding), and three were lower by 0.2 to 0.9 eV. 126 reactions' tops moved by 0.15 eV (13% of their mean distance from the gas's level): 12 were lower by 0.2 to 1.3 eV, and 14 higher by 0.2 to 1.0. So the fastest rate at 250 °C moved over a hundredfold on 17 of 75 faces. Both searches share their potentials and their rules for sites, and can miss the same path. These are calculated steps on ideal slabs, and no forecast of whether or where a film grows, even where the methods agree. A rule that we built on such steps called 22 of 50 published cases of selective deposition rightly (44%), where always saying “no selectivity” gets 25."], "members": [{"member": "amorphous SiO₂ with 4.1 OH per nm²", "r²SCAN+rVV10": -0.48, "rev-vdW-DF2": -0.36, "optB88-vdW": -0.57, "HSE06-D3(BJ)": -0.57, "ωB97M-V": -0.53}, {"member": "amorphous Si₃N₄ with 4.3 NH₂ and 4.3 NH per nm²", "r²SCAN+rVV10": -0.42, "rev-vdW-DF2": -0.34, "optB88-vdW": -0.51, "HSE06-D3(BJ)": -0.5}, {"member": "bare Mo(110)", "rev-vdW-DF2": -1.7, "optB88-vdW": -1.64}]}, {"quantity": "the energy of the fastest reaction's top on the full layer, from the reactants, in eV", "methods_and_checks": ["Plane-wave PAW DFT on slabs in the DFT code. Learned potentials proposed the structures, r²SCAN+rVV10 converged them, and any other method is a single point on those. Energies have no zero-point terms. Each member has the fastest of its searched reactions, by transition-state theory at 250 °C and 10 Pa, so the sort can change along the series. A product can fall back until its by-product leaves, or until a further step uses it up, which is assumed to take a second. An H atom that splits off an arriving molecule on a metal is assumed not to return. The layer is one packing in a small periodic cell, on an ideal slab, and a missing molecule repeats in every cell. A real layer has a range of gaps, and boundaries and dirt, and can spread aside to make room. A co-reactant can also change it, as by hydrolysing a silane's remaining ligands. So these numbers don't say whether a real film grows. No barrier in a layer has been checked against a measurement. Forty cases on layers were searched again, from another seed and with twice the effort. In r²SCAN+rVV10, 76 bound states moved by 0.06 eV on average (5% of the binding), and three were lower by 0.2 to 0.9 eV. 126 reactions' tops moved by 0.15 eV (13% of their mean distance from the gas's level): 12 were lower by 0.2 to 1.3 eV, and 14 higher by 0.2 to 1.0. So the fastest rate at 250 °C moved over a hundredfold on 17 of 75 faces. Both searches share their potentials and their rules for sites, and can miss the same path. These are calculated steps on ideal slabs, and no forecast of whether or where a film grows, even where the methods agree. A rule that we built on such steps called 22 of 50 published cases of selective deposition rightly (44%), where always saying “no selectivity” gets 25."], "members": [{"member": "amorphous SiO₂ with 4.1 OH per nm²", "note": "[C₇H₅O₂]* + MoO₂Cl₂ → Cl* + [C₇H₅O₂]MoO₂Cl, where the inhibitor's group is in square brackets. Its top is a constrained structure, and no saddle. Somewhere on its path other bonds changed too, or an inhibitor was pushed up.", "r²SCAN+rVV10": 0.91, "rev-vdW-DF2": 1.16, "optB88-vdW": 0.96, "HSE06-D3(BJ)": 1.01, "ωB97M-V": 0.82}, {"member": "amorphous Si₃N₄ with 4.3 NH₂ and 4.3 NH per nm²", "note": "N–H* + MoO₂Cl₂ → N–MoO₂Cl* + HCl.", "r²SCAN+rVV10": 1.89, "rev-vdW-DF2": 2.12, "optB88-vdW": 1.96, "HSE06-D3(BJ)": 1.87}, {"member": "bare Mo(110)", "note": "[C₇H₅O₂]* + MoO₂Cl₂ → Cl* + [C₇H₅O₂]MoO₂Cl*, where the inhibitor's group is in square brackets. Its top is a constrained structure, and no saddle.", "r²SCAN+rVV10": -0.66, "rev-vdW-DF2": -0.5, "optB88-vdW": -0.64}], "agreement": {"margin": 0.1, "all methods": {"on_each_member's_sign": {"agree": 3, "disagree": 0}, "on_each_pair's_order": {"agree": 3, "disagree": 0}}, "rev-vdW-DF2 against r²SCAN+rVV10": {"on_each_member's_sign": {"agree": 3, "disagree": 0}, "on_each_pair's_order": {"agree": 3, "disagree": 0}, "mean_difference": 0.213, "mean_absolute_difference_as_percent_of_the_mean_size": 18.5, "mean_absolute_difference_in_changes_between_members_as_percent_of_their_mean_size": 3.5}, "optB88-vdW against r²SCAN+rVV10": {"on_each_member's_sign": {"agree": 3, "disagree": 0}, "on_each_pair's_order": {"agree": 3, "disagree": 0}, "mean_difference": 0.0467, "mean_absolute_difference_as_percent_of_the_mean_size": 4.0, "mean_absolute_difference_in_changes_between_members_as_percent_of_their_mean_size": 2.0}, "HSE06-D3(BJ) against r²SCAN+rVV10": {"on_each_member's_sign": {"agree": 2, "disagree": 0}, "on_each_pair's_order": {"agree": 1, "disagree": 0}, "mean_difference": 0.04, "mean_absolute_difference_as_percent_of_the_mean_size": 4.3, "mean_absolute_difference_in_changes_between_members_as_percent_of_their_mean_size": 12.2}}}, {"quantity": "the whole precursor's adsorption energy on the layer with one molecule missing, in eV", "methods_and_checks": ["Plane-wave PAW DFT on slabs in the DFT code. Learned potentials proposed the structures, r²SCAN+rVV10 converged them, and any other method is a single point on those. Energies have no zero-point terms. Each member has the fastest of its searched reactions, by transition-state theory at 250 °C and 10 Pa, so the sort can change along the series. A product can fall back until its by-product leaves, or until a further step uses it up, which is assumed to take a second. An H atom that splits off an arriving molecule on a metal is assumed not to return. The layer is one packing in a small periodic cell, on an ideal slab, and a missing molecule repeats in every cell. A real layer has a range of gaps, and boundaries and dirt, and can spread aside to make room. A co-reactant can also change it, as by hydrolysing a silane's remaining ligands. So these numbers don't say whether a real film grows. No barrier in a layer has been checked against a measurement. Forty cases on layers were searched again, from another seed and with twice the effort. In r²SCAN+rVV10, 76 bound states moved by 0.06 eV on average (5% of the binding), and three were lower by 0.2 to 0.9 eV. 126 reactions' tops moved by 0.15 eV (13% of their mean distance from the gas's level): 12 were lower by 0.2 to 1.3 eV, and 14 higher by 0.2 to 1.0. So the fastest rate at 250 °C moved over a hundredfold on 17 of 75 faces. Both searches share their potentials and their rules for sites, and can miss the same path. These are calculated steps on ideal slabs, and no forecast of whether or where a film grows, even where the methods agree. A rule that we built on such steps called 22 of 50 published cases of selective deposition rightly (44%), where always saying “no selectivity” gets 25."], "members": [{"member": "amorphous SiO₂ with 4.1 OH per nm²", "r²SCAN+rVV10": -0.95, "rev-vdW-DF2": -0.79, "optB88-vdW": -1.06, "HSE06-D3(BJ)": -1.07, "ωB97M-V": -0.97}, {"member": "amorphous Si₃N₄ with 4.3 NH₂ and 4.3 NH per nm²", "r²SCAN+rVV10": -0.62, "rev-vdW-DF2": -0.52, "optB88-vdW": -0.76, "HSE06-D3(BJ)": -0.76}, {"member": "bare Mo(110)", "r²SCAN+rVV10": -5.67, "rev-vdW-DF2": -5.09, "optB88-vdW": -5.09}], "agreement": {"margin": 0.1, "all methods": {"on_each_member's_sign": {"agree": 3, "disagree": 0}, "on_each_pair's_order": {"agree": 3, "disagree": 0}}, "rev-vdW-DF2 against r²SCAN+rVV10": {"on_each_member's_sign": {"agree": 3, "disagree": 0}, "on_each_pair's_order": {"agree": 3, "disagree": 0}, "mean_difference": 0.28, "mean_absolute_difference_as_percent_of_the_mean_size": 11.6, "mean_absolute_difference_in_changes_between_members_as_percent_of_their_mean_size": 9.5}, "optB88-vdW against r²SCAN+rVV10": {"on_each_member's_sign": {"agree": 3, "disagree": 0}, "on_each_pair's_order": {"agree": 3, "disagree": 0}, "mean_difference": 0.11, "mean_absolute_difference_as_percent_of_the_mean_size": 11.5, "mean_absolute_difference_in_changes_between_members_as_percent_of_their_mean_size": 14.3}, "HSE06-D3(BJ) against r²SCAN+rVV10": {"on_each_member's_sign": {"agree": 2, "disagree": 0}, "on_each_pair's_order": {"agree": 1, "disagree": 0}, "mean_difference": -0.13, "mean_absolute_difference_as_percent_of_the_mean_size": 16.6, "mean_absolute_difference_in_changes_between_members_as_percent_of_their_mean_size": 6.1}}}, {"quantity": "the energy of the fastest reaction's top on the layer with one molecule missing, from the reactants, in eV", "methods_and_checks": ["Plane-wave PAW DFT on slabs in the DFT code. Learned potentials proposed the structures, r²SCAN+rVV10 converged them, and any other method is a single point on those. Energies have no zero-point terms. Each member has the fastest of its searched reactions, by transition-state theory at 250 °C and 10 Pa, so the sort can change along the series. A product can fall back until its by-product leaves, or until a further step uses it up, which is assumed to take a second. An H atom that splits off an arriving molecule on a metal is assumed not to return. The layer is one packing in a small periodic cell, on an ideal slab, and a missing molecule repeats in every cell. A real layer has a range of gaps, and boundaries and dirt, and can spread aside to make room. A co-reactant can also change it, as by hydrolysing a silane's remaining ligands. So these numbers don't say whether a real film grows. No barrier in a layer has been checked against a measurement. Forty cases on layers were searched again, from another seed and with twice the effort. In r²SCAN+rVV10, 76 bound states moved by 0.06 eV on average (5% of the binding), and three were lower by 0.2 to 0.9 eV. 126 reactions' tops moved by 0.15 eV (13% of their mean distance from the gas's level): 12 were lower by 0.2 to 1.3 eV, and 14 higher by 0.2 to 1.0. So the fastest rate at 250 °C moved over a hundredfold on 17 of 75 faces. Both searches share their potentials and their rules for sites, and can miss the same path. These are calculated steps on ideal slabs, and no forecast of whether or where a film grows, even where the methods agree. A rule that we built on such steps called 22 of 50 published cases of selective deposition rightly (44%), where always saying “no selectivity” gets 25."], "members": [{"member": "amorphous SiO₂ with 4.1 OH per nm²", "note": "O–H* + MoO₂Cl₂ → O–MoO₂Cl* + HCl.", "r²SCAN+rVV10": 0.04, "rev-vdW-DF2": 0.24, "optB88-vdW": 0.04, "HSE06-D3(BJ)": 0.07, "ωB97M-V": 0.05}, {"member": "amorphous Si₃N₄ with 4.3 NH₂ and 4.3 NH per nm²", "note": "N–H* + MoO₂Cl₂ → N–MoO₂Cl* + HCl.", "r²SCAN+rVV10": 0.52, "rev-vdW-DF2": 0.67, "optB88-vdW": 0.46, "HSE06-D3(BJ)": 0.35}, {"member": "bare Mo(110)", "note": "MoO₂Cl₂ → MoO₂Cl* + Cl*. It's taken to have no barrier, which DFT didn't test."}], "agreement": {"margin": 0.1, "all methods": {"on_each_member's_sign": {"agree": 1, "disagree": 0, "too_close_to_tell": 1}, "on_each_pair's_order": {"agree": 1, "disagree": 0}}, "rev-vdW-DF2 against r²SCAN+rVV10": {"on_each_member's_sign": {"agree": 1, "disagree": 0, "too_close_to_tell": 1}, "on_each_pair's_order": {"agree": 1, "disagree": 0}, "mean_difference": 0.175, "mean_absolute_difference_as_percent_of_the_mean_size": 62.5, "mean_absolute_difference_in_changes_between_members_as_percent_of_their_mean_size": 10.4}, "optB88-vdW against r²SCAN+rVV10": {"on_each_member's_sign": {"agree": 1, "disagree": 0, "too_close_to_tell": 1}, "on_each_pair's_order": {"agree": 1, "disagree": 0}, "mean_difference": -0.03, "mean_absolute_difference_as_percent_of_the_mean_size": 10.7, "mean_absolute_difference_in_changes_between_members_as_percent_of_their_mean_size": 12.5}, "HSE06-D3(BJ) against r²SCAN+rVV10": {"on_each_member's_sign": {"agree": 1, "disagree": 0, "too_close_to_tell": 1}, "on_each_pair's_order": {"agree": 1, "disagree": 0}, "mean_difference": -0.07, "mean_absolute_difference_as_percent_of_the_mean_size": 35.7, "mean_absolute_difference_in_changes_between_members_as_percent_of_their_mean_size": 41.7}}}]}